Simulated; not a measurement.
{"series": "The (111) films of RuAl (CsCl type) with both faces ending in Al, with H on the upper face", "what_changes": "the thickness", "about": "These values are gathered from the members' own records, and the series may have further members that aren't given here. A pair of members is compared in the methods that have both. The methods disagree on it if two put it in opposite orders, each by more than any stated margin, and it's otherwise too close to tell if one is within that margin. Signs are counted likewise. A percentage is null where the mean size is within the margin. Agreement between methods doesn't show that they're right.", "quantities": [{"quantity": "the ballistic conductance per area along [10-1], in 1/(fΩ m²)", "methods_and_checks": ["Plane-wave DFT in VASP, for perfect, free-standing cuts through the crystal, relaxed in r²SCAN, and scaled to each other method's lattice. The cover has one atom in each repeat of the bare film, or 6.5 per nm². It's perfectly ordered, so it changes the bands but scatters nothing. Its atoms lie 4.2 Å apart, in rows that are 3.7 Å apart and run at 0° to [10-1] and 90° to [1-21]. Sizes are nominal. The ballistic conductance counts the open channels at 300 K, and isn't a resistivity. It hasn't been checked against measurements."], "members": [{"member": "0.78 nm, of Al5Ru4H", "r²SCAN": 0.613, "PBEsol": 0.613, "RPBE": 0.598}, {"member": "1.12 nm, of Al7Ru6H", "r²SCAN": 0.777, "PBEsol": 0.766, "RPBE": 0.751}], "agreement": {"margin": 0.04, "all methods": {"on_each_member's_sign": {"agree": 2, "disagree": 0}, "on_each_pair's_order": {"agree": 1, "disagree": 0}}, "PBEsol against r²SCAN": {"on_each_member's_sign": {"agree": 2, "disagree": 0}, "on_each_pair's_order": {"agree": 1, "disagree": 0}, "mean_difference": -0.0055, "mean_absolute_difference_as_percent_of_the_mean_size": 0.8, "mean_absolute_difference_in_changes_between_members_as_percent_of_their_mean_size": 6.7}, "RPBE against r²SCAN": {"on_each_member's_sign": {"agree": 2, "disagree": 0}, "on_each_pair's_order": {"agree": 1, "disagree": 0}, "mean_difference": -0.0205, "mean_absolute_difference_as_percent_of_the_mean_size": 2.9, "mean_absolute_difference_in_changes_between_members_as_percent_of_their_mean_size": 6.7}}}, {"quantity": "the ballistic conductance per area along [1-21], in 1/(fΩ m²)", "methods_and_checks": ["Plane-wave DFT in VASP, for perfect, free-standing cuts through the crystal, relaxed in r²SCAN, and scaled to each other method's lattice. The cover has one atom in each repeat of the bare film, or 6.5 per nm². It's perfectly ordered, so it changes the bands but scatters nothing. Its atoms lie 4.2 Å apart, in rows that are 3.7 Å apart and run at 0° to [10-1] and 90° to [1-21]. Sizes are nominal. The ballistic conductance counts the open channels at 300 K, and isn't a resistivity. It hasn't been checked against measurements."], "members": [{"member": "0.78 nm, of Al5Ru4H", "r²SCAN": 0.595, "PBEsol": 0.597, "RPBE": 0.582}, {"member": "1.12 nm, of Al7Ru6H", "r²SCAN": 0.805, "PBEsol": 0.784, "RPBE": 0.765}], "agreement": {"margin": 0.04, "all methods": {"on_each_member's_sign": {"agree": 2, "disagree": 0}, "on_each_pair's_order": {"agree": 1, "disagree": 0}}, "PBEsol against r²SCAN": {"on_each_member's_sign": {"agree": 2, "disagree": 0}, "on_each_pair's_order": {"agree": 1, "disagree": 0}, "mean_difference": -0.0095, "mean_absolute_difference_as_percent_of_the_mean_size": 1.6, "mean_absolute_difference_in_changes_between_members_as_percent_of_their_mean_size": 11.0}, "RPBE against r²SCAN": {"on_each_member's_sign": {"agree": 2, "disagree": 0}, "on_each_pair's_order": {"agree": 1, "disagree": 0}, "mean_difference": -0.0265, "mean_absolute_difference_as_percent_of_the_mean_size": 3.8, "mean_absolute_difference_in_changes_between_members_as_percent_of_their_mean_size": 12.9}}}, {"quantity": "the adsorption energy over half a molecule, in eV", "methods_and_checks": ["Plane-wave DFT in VASP, for perfect, free-standing cuts through the crystal, relaxed in r²SCAN, and scaled to each other method's lattice. The cover has one atom in each repeat of the bare film, or 6.5 per nm². It's perfectly ordered, so it changes the bands but scatters nothing. Its atoms lie 4.2 Å apart, in rows that are 3.7 Å apart and run at 0° to [10-1] and 90° to [1-21]. Sizes are nominal. The ballistic conductance counts the open channels at 300 K, and isn't a resistivity. It hasn't been checked against measurements."], "members": [{"member": "0.78 nm, of Al5Ru4H", "r²SCAN": -0.93, "PBEsol": -1.02, "RPBE": -0.71}, {"member": "1.12 nm, of Al7Ru6H", "r²SCAN": -0.91, "PBEsol": -1.0, "RPBE": -0.7}], "agreement": {"margin": 0.03, "all methods": {"on_each_member's_sign": {"agree": 2, "disagree": 0}, "on_each_pair's_order": {"agree": 0, "disagree": 0, "too_close_to_tell": 1}}, "PBEsol against r²SCAN": {"on_each_member's_sign": {"agree": 2, "disagree": 0}, "on_each_pair's_order": {"agree": 0, "disagree": 0, "too_close_to_tell": 1}, "mean_difference": -0.09, "mean_absolute_difference_as_percent_of_the_mean_size": 9.8, "mean_absolute_difference_in_changes_between_members_as_percent_of_their_mean_size": null}, "RPBE against r²SCAN": {"on_each_member's_sign": {"agree": 2, "disagree": 0}, "on_each_pair's_order": {"agree": 0, "disagree": 0, "too_close_to_tell": 1}, "mean_difference": 0.215, "mean_absolute_difference_as_percent_of_the_mean_size": 23.4, "mean_absolute_difference_in_changes_between_members_as_percent_of_their_mean_size": null}}}]}